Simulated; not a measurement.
{"formula": "Ca3RuO6", "space_group": "P2_1/c", "property": "Bader charges", "method": {"name": "r²SCAN, with Bader's analysis of the density", "program": "our DFT code", "known_error": "In our tests on over 100 crystals, our DFT code's and VASP's mean charges of an element differed by 0.01 e in the median, and by about 0.3 e at most, in perchlorates, where our DFT code's match a calculation with all the electrons."}, "notes": ["A Bader charge is not an oxidation state: in a salt it's usually smaller, and in an alloy it also counts how the atoms share the space.", "Our own script averages the atoms' charges, and gives any maximum of the density on a bond between two like atoms of a non-metal or metalloid to those atoms.", "Electrons between the atoms, as in an electride, count as an atom's unless the density has a maximum there.", "The remaining notes are on the crystal's structure and ground state.", "Without a U, r²SCAN can turn an insulating oxide or halide with moments into a metal.", "r²SCAN can give a metal moments that are too large, or that the real one lacks, and can choose the wrong order."], "caution": "The crystal's structure or ground state is in some doubt; see the notes after the results.", "structure": {"cell": {"a": 5.511, "b": 5.788, "c": 9.641, "beta": 124.73}, "sites": [["Ca", "2a", 0, 0, 0], ["Ca", "4e", 0.2657, 0.0632, 0.7461], ["Ru", "2d", 0.5, 0, 0.5], ["O", "4e", 0.1592, 0.0478, 0.2749], ["O", "4e", 0.2735, 0.6791, 0.0555], ["O", "4e", 0.4009, 0.2242, 0.0688]], "relaxed_in": "r²SCAN", "starting_structure": "a guess, made by putting other elements into another crystal's structure, and relaxing or resizing it with learned potentials"}, "values": {"mean_charges_e": {"Ca": 1.59, "Ru": 2.27, "O": -1.17}, "mean_basin_volumes_Å3": {"Ca": 11.6, "Ru": 9.2, "O": 13.7}}, "ground_state": {"method": "r²SCAN", "program": "our DFT code", "energy_above_hull_meV_per_atom": 8, "magnetic_order": "ferromagnetic"}, "notes_on_the_results": {"notes": ["The remaining notes are on the crystal's structure and ground state.", "The ground state leaves out spin–orbit coupling, which is strong on Ru, and can change or remove the moments, and with them the order and any gap."]}, "run_times": {"this_property": ["Our DFT code, r²SCAN single point with Bader charges (20 atoms, 576 k-points, spin-polarised): 1.8 min on 16 vCPUs (AMD EPYC)."]}}